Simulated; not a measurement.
{"formula": "LaInPO", "space_group": "R-3m", "property": "effective masses", "method": {"name": "r²SCAN without spin–orbit coupling or phonons, as the bare bands' conductivity masses, averaged over each edge's carriers at 300 K", "program": "The DFT code and BoltzTraP2 26.3.1", "known_error": "In our tests against HSE06 with spin–orbit coupling, r²SCAN's mean masses were 8% off for the electrons of 12 semiconductors and 13% off for the holes of nine, which were mostly too light."}, "notes": ["A carrier's mass is the harmonic mean over directions.", "The distance to the next band is the least at one k-point, among the states within 0.1 eV of the edge.", "Coordinates of k are in the reciprocal axes of the conventional cell.", "The remaining notes are on the crystal's structure and ground state.", "The gap in r²SCAN is typically 20 to 30% too narrow, by our tests."], "caution": "Some of these results are doubtful; see the notes after them.", "values": {"electron_mass_mₑ": 1.7, "electron_masses_by_direction_mₑ": {"in the ab plane": 1.2, "along c": 5.9}, "electron_density_of_states_mass_mₑ": 4.3, "effective_density_of_conduction_states_at_300_K_per_cm3": 2.3e+20, "conduction_bottom_at": "near k = (0.33, 0.31, 0.67)", "distance_to_the_next_conduction_band_eV": 0.32, "hole_mass_mₑ": 1.7, "hole_masses_by_direction_mₑ": {"in the ab plane": 3.6, "along c": 0.83}, "hole_density_of_states_mass_mₑ": 3.3, "effective_density_of_valence_states_at_300_K_per_cm3": 1.5e+20, "valence_top_at": "zone-boundary point k = (0, 0, 1.5)", "distance_to_the_next_valence_band_eV": 0.35}, "structure": {"cell": {"a": 4.064, "c": 36.991}, "sites": [["La", "6c", 0, 0, 0.2077], ["In", "6c", 0, 0, 0.0377], ["P", "6c", 0, 0, 0.4022], ["O", "6c", 0, 0, 0.1428]], "relaxed_in": "r²SCAN", "starting_structure": "a guess, made by putting other elements into another crystal's structure, and relaxing or resizing it with learned potentials"}, "ground_state": {"method": "r²SCAN", "program": "dft", "energy_above_hull_meV_per_atom": 0, "magnetic_order": "none"}, "notes_on_the_results": {"notes": ["HSE06 puts the conduction bottom at zone-boundary point k = (0, 0, 1.5), so the electrons' masses may differ from these."]}, "run_times": {"this_property": ["r²SCAN single point with band energies, 2 runs (8 atoms, 64 k-points): 7 s (bands at 2 k-points) and 9 s (bands at 48 k-points) on 4 vCPUs (AMD EPYC).", "r²SCAN single point with band energies, 4 runs (8 atoms, 64 k-points): from 9 s (bands at 277 k-points) to 12 s (bands at 320 k-points) on 16 vCPUs (AMD EPYC), summing to 42 s.", "BoltzTraP2, band interpolation and Boltzmann transport (8 atoms, 6 bands, 546 irreducible k-points): 7 s on 4 vCPUs (Intel Xeon).", "Together these used 13 vCPU-minutes."]}}